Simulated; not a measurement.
{"property": "segregation of a dopant, solute or vacancy to a planar fault", "host": "NiAl", "host_structure": "B2", "fault": "antiphase boundary on (1 1 2), with a shift of 1/2[1 1 -1]", "guest": "Mn on a site of Al", "series": ["Guests on sites of Al at the antiphase boundary on (1 1 2), with a shift of 1/2[1 1 -1] in B2 NiAl"], "definition": "A segregation energy is that of the cell with the guest at a site, less that with it at the reference, 12.3 Å from the fault's middle. A negative one means that the fault binds the guest.", "method": "r²SCAN, with plane waves and PAW, in a fixed periodic cell of 168 sites, in which the faults lie 25 Å apart and the guest 8.1 Å from its images. The learned potential PET-MAD, which knows no charge, relaxed 15 starts, with the guest or its neighbours pushed off each site. r²SCAN relaxed every atom, from each ideal site, keeping each start's symmetry. The plane waves faded out smoothly about a cutoff of 480 eV, with Gaussian smearing of 0.2 eV, and energies are taken to zero width. It was relaxed on 3×3×1 k-points, and its energy is on 9×7×2. The DFT code's search for lower electronic states ran on each final structure, on the coarser mesh, and included magnetic ones. PBEsol and RPBE repeated the main sites as single points on r²SCAN's structures, at 360 and 360 eV. The structures were scaled by 0.999 for PBEsol and 1.018 for RPBE, which brings the pure host to that functional's own volume. There is no spin–orbit coupling, and no vibration or temperature. Neighbours are listed out to 3.03 Å, or to 1.22 times the nearest one's distance if that is more.", "known_errors": "These segregation energies haven't been checked against measurements. Wider or longer cells, or denser k-meshes, moved the energies of ten substitutional solutes in nonmagnetic elemental metals by 0.005 eV (5%) on average, and at most by 0.02. Larger cells weren't tried in compounds. A search with three times the starts and no symmetry changed one of 13 cases drawn at random, none of them an interstitial, by over 0.01 eV. That was Ni in TiN, by 0.06, which can leave its site in several directions. A metal's expansion is an estimate, corrected by the finer mesh's stress and a guessed stiffness, and can differ by 0.05 Å from its relaxed structure's.", "doubts": ["Some of these results are doubtful; see the notes after them."], "segregation_energy_on_the_site_nearest_the_fault's_middle_eV": {"r2SCAN": -0.239, "PBEsol": -0.244, "RPBE": -0.218}, "agreement": "The methods agree on the sign. They span 0.026, or 11% of their mean size.", "sites": [{"height_ang": -0.64, "segregation_energy_eV": {"r2SCAN": -0.239, "PBEsol": -0.244, "RPBE": -0.218}, "r2SCAN": {"without_the_guest": {"neighbours_ang": "2 Ni at 2.422, 1 Ni at 2.462, 1 Ni at 2.471, 1 Ni at 2.496, 1 Al at 2.655, 2 Al at 2.712, 2 Ni at 2.738, 1 Al at 2.740, 2 Al at 3.000", "bader_charge_e": 1.58}, "neighbours_ang": "2 Ni at 2.474, 1 Ni at 2.493, 1 Ni at 2.530, 1 Ni at 2.553, 1 Al at 2.587, 2 Al at 2.644, 1 Al at 2.777, 2 Ni at 2.787, 2 Al at 2.963", "move_off_the_site_ang": 0.08, "bader_charge_e": 0.34, "moment_muB": 3.63, "segregation_on_the_coarser_mesh_eV": -0.246}}, {"height_ang": -1.78, "segregation_energy_eV": {"r2SCAN": -0.096, "PBEsol": -0.104, "RPBE": -0.095}, "r2SCAN": {"without_the_guest": {"neighbours_ang": "1 Ni at 2.448, 3 Ni at 2.457, 2 Ni at 2.483, 1 Ni at 2.513, 1 Al at 2.655, 2 Al at 2.797, 1 Al at 2.883, 1 Ni at 2.982, 2 Al at 3.000", "bader_charge_e": 1.8}, "neighbours_ang": "2 Ni at 2.495, 1 Ni at 2.506, 1 Ni at 2.526, 3 Ni at 2.533, 1 Al at 2.580, 2 Al at 2.808, 1 Al at 2.894, 2 Al at 2.929, 1 Ni at 2.987", "move_off_the_site_ang": 0.07, "bader_charge_e": 0.47, "moment_muB": 3.64, "segregation_on_the_coarser_mesh_eV": -0.1}}, {"height_ang": -2.92, "segregation_energy_eV": {"r2SCAN": -0.05}, "r2SCAN": {"without_the_guest": {"neighbours_ang": "1 Ni at 2.468, 4 Ni at 2.478, 2 Ni at 2.495, 1 Ni at 2.602, 1 Al at 2.740, 2 Al at 2.797, 1 Al at 2.849, 2 Al at 2.888", "bader_charge_e": 1.93}, "neighbours_ang": "1 Ni at 2.501, 3 Ni at 2.512, 1 Ni at 2.516, 2 Ni at 2.524, 1 Ni at 2.627, 1 Al at 2.697, 2 Al at 2.766, 1 Al at 2.837, 2 Al at 2.880", "move_off_the_site_ang": 0.01, "bader_charge_e": 0.56, "moment_muB": 3.62, "segregation_on_the_coarser_mesh_eV": -0.052}}, {"height_ang": -11.12, "segregation_energy_eV": {"r2SCAN": 0.004}, "r2SCAN": {"without_the_guest": {"neighbours_ang": "8 Ni at 2.481, 6 Al at 2.863", "bader_charge_e": 1.94}, "neighbours_ang": "6 Ni at 2.513, 2 Ni at 2.517, 6 Al at 2.845", "move_off_the_site_ang": 0.0, "bader_charge_e": 0.6, "moment_muB": 3.66, "segregation_on_the_coarser_mesh_eV": -0.002}}, {"height_ang": -12.29, "role": "the reference", "stands_at_eV": 0.0, "r2SCAN": {"without_the_guest": {"neighbours_ang": "8 Ni at 2.481, 6 Al at 2.863", "bader_charge_e": 1.94}, "neighbours_ang": "8 Ni at 2.514, 6 Al at 2.845", "move_off_the_site_ang": 0.0, "bader_charge_e": 0.6, "moment_muB": 3.66}}], "relaxation_volume_at_the_reference_from_the_cell's_pressure_r2SCAN_ang3": 1.2, "clean_fault_r2SCAN": {"energy_mJ_per_m2": 826, "expansion_along_the_normal_ang": 0.14, "volume_for_each_site_ang3": 11.81}, "perfect_crystal_r2SCAN": {"space_group": "Pm-3m (221)", "unstrained_cell_to_which_the_indices_refer": {"a_ang": 2.864, "b_ang": 2.864, "c_ang": 2.864, "alpha": 90.0, "beta": 90.0, "gamma": 90.0}, "bulk_modulus_at_fixed_shape_and_sites_GPa": 176}, "structures_r2SCAN": {"about": "The atoms are those nearest the guest, in Å from it, with z along the fault's normal.", "cell_ang": [[8.1, 0.0, 0.0], [0.0, 9.921, 0.0], [-2.025, -2.5, 24.695]], "at_a_height_of_-0.64_ang": ["Mn 0.000 0.000 0.000", "Ni 2.035 -0.681 -1.230", "Ni -2.036 -0.682 -1.230", "Ni 0.001 2.492 0.057", "Ni 0.000 0.935 -2.351", "Ni 0.000 -2.551 0.079", "Al -0.001 -0.815 2.456", "Al 2.017 1.064 1.338", "Al -2.017 1.062 1.338", "Al 0.000 -1.550 -2.304", "Ni 2.059 -1.417 1.233", "Ni -2.060 -1.418 1.233", "Al -2.010 1.819 -1.195", "Al 2.011 1.819 -1.196", "Ni 0.000 1.703 2.513", "Al 2.021 -3.129 -1.198", "Al -2.021 -3.129 -1.198", "Al 4.050 -0.070 -0.048", "Al -2.029 0.119 -3.519", "Al 2.029 0.119 -3.520", "Ni 0.000 -3.265 2.516", "Al 0.000 3.400 -2.347", "Ni 2.021 0.101 3.607", "Ni -2.021 0.101 3.608", "Ni -2.040 3.565 1.234", "Ni 2.040 3.566 1.234"], "at_the_reference": ["Mn 0.000 0.000 0.000", "Ni 0.000 2.513 0.000", "Ni 0.000 -2.513 0.000", "Ni -2.049 0.840 1.190", "Ni -2.049 -0.840 -1.190", "Ni 2.049 0.840 1.190", "Ni 2.049 -0.840 -1.190", "Ni 0.000 0.840 -2.371", "Ni 0.000 -0.840 2.371", "Al -2.012 -1.641 1.161", "Al -2.013 1.640 -1.161", "Al 2.013 -1.640 1.161", "Al 2.012 1.641 -1.161", "Al 0.000 -1.642 -2.325", "Al 0.000 1.642 2.325", "Al 4.050 0.000 0.000", "Al 0.000 3.311 -2.342", "Al 0.000 -3.311 2.342", "Al -2.027 -0.001 3.514", "Al -2.028 0.000 -3.514", "Al -2.028 3.313 1.171", "Al 2.028 0.000 3.514", "Al 2.027 0.001 -3.514", "Al 2.028 -3.313 -1.171", "Al -2.028 -3.314 -1.171", "Al 2.028 3.314 1.171"]}, "notes_on_the_results": {"doubts": ["r²SCAN gave the host's atoms moments of up to 0.23 μB, though it isn't a magnet. It tends to overstate metals' magnetism."]}, "run_times": ["r²SCAN relaxation of the perfect crystal, in the DFT code (2 atoms): 16 s on 8 vCPUs (AMD EPYC).", "a search of a boundary's structures on the learned potential PET-MAD (42 atoms): 54 s on 16 vCPUs (AMD EPYC).", "r²SCAN relaxation of a fault, with single points of it and of the perfect crystal, in the DFT code (42 atoms): 952 s on 16 vCPUs (AMD EPYC).", "a search of a guest's sites and forms on the learned potential PET-MAD (168 atoms): 87 s on 16 vCPUs (AMD EPYC).", "r²SCAN runs of the wide cell without a guest, in the DFT code, 2 runs (168 atoms): 668 to 805 s each on 16 vCPUs (Intel Xeon 6975P-C).", "r²SCAN relaxation and single point of a guest at one site, in the DFT code (168 atoms): 1,139 s on 32 vCPUs (AMD EPYC).", "r²SCAN relaxation and single point of a guest at one site, in the DFT code, 4 runs (168 atoms): 67 to 83 s each on one H100.", "PBEsol search for the perfect crystal's volume, in the DFT code (2 atoms): 5 s on 8 vCPUs (AMD EPYC).", "PBEsol single points on r²SCAN's structures, in the DFT code, 3 runs (168 atoms): 31 to 38 s each on one H100.", "RPBE search for the perfect crystal's volume, in the DFT code (2 atoms): 7 s on 8 vCPUs (AMD EPYC).", "RPBE single points on r²SCAN's structures, in the DFT code, 3 runs (168 atoms): 28 to 38 s each on one H100."]}